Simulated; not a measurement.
{"series": "Adsorption of NF3 on H-ended Si", "what_changes": "the face", "about": "These values are gathered from the members' own records, and the series may have further members that aren't given here. A pair of members is compared in the methods that have both. The methods disagree on it if two put it in opposite orders, each by more than any stated margin, and it's otherwise too close to tell if one is within that margin. Signs are counted likewise. A percentage is null where the mean size is within the margin. Agreement between methods doesn't show that they're right.", "quantities": [{"quantity": "adsorption energy, in eV", "methods_and_checks": ["Plane-wave PAW DFT, with one adsorbate in a periodic slab's cell. A learned potential proposed the poses, r²SCAN+rVV10 relaxed the best, and the other functionals took its lowest structure, which they relaxed again on metals and left as it was elsewhere, so another form may be lower in them. Each value is for the lowest structure found in which the adsorbate stays whole, counted from the clean slab and the free adsorbate, and is negative for binding. A member that reacted in every start, or in effect in its lowest structure, is missing. Reactions weren't searched for and no barrier was calculated, so a member with no remark on a lower product may be only metastable too. Members can also differ in their cell, as each one's coverage shows, and unlike surfaces in their slab's thickness and in how fully they're ended."], "members": [{"member": "Si(100)-(2×1), with one H on each dimer atom", "note": "0.8 per nm²; no bond to the surface; the search also met a lower product of a reaction, at -7.10 eV in r²SCAN+rVV10; its class is unchecked against measurements", "r²SCAN+rVV10": -0.17, "rev-vdW-DF2": -0.13, "RPBE-D3": -0.06, "HSE06-D3": -0.11, "ωB97M-V": -0.17}, {"member": "Si(110), with one H on each top Si atom", "note": "0.8 per nm²; no bond to the surface; the search also met a lower product of a reaction, at -3.30 eV in r²SCAN+rVV10; its class is unchecked against measurements", "r²SCAN+rVV10": -0.15, "rev-vdW-DF2": -0.13, "RPBE-D3": -0.08, "HSE06-D3": -0.11, "ωB97M-V": -0.16}, {"member": "Si(111), with one H on each top Si atom", "note": "0.9 per nm²; no bond to the surface; the search also met a lower product of a reaction, at -2.42 eV in r²SCAN+rVV10; its class is unchecked against measurements", "r²SCAN+rVV10": -0.14, "rev-vdW-DF2": -0.12, "RPBE-D3": -0.07, "HSE06-D3": -0.1, "ωB97M-V": -0.15}], "agreement": {"margin": 0.05, "all methods": {"on_each_member's_sign": {"agree": 3, "disagree": 0}, "on_each_pair's_order": {"agree": 0, "disagree": 0, "too_close_to_tell": 3}}, "rev-vdW-DF2 against r²SCAN+rVV10": {"on_each_member's_sign": {"agree": 3, "disagree": 0}, "on_each_pair's_order": {"agree": 0, "disagree": 0, "too_close_to_tell": 3}, "mean_difference": 0.0267, "mean_absolute_difference_as_percent_of_the_mean_size": 17.4, "mean_absolute_difference_in_changes_between_members_as_percent_of_their_mean_size": null}, "RPBE-D3 against r²SCAN+rVV10": {"on_each_member's_sign": {"agree": 3, "disagree": 0}, "on_each_pair's_order": {"agree": 0, "disagree": 0, "too_close_to_tell": 3}, "mean_difference": 0.0833, "mean_absolute_difference_as_percent_of_the_mean_size": 54.3, "mean_absolute_difference_in_changes_between_members_as_percent_of_their_mean_size": null}, "HSE06-D3 against r²SCAN+rVV10": {"on_each_member's_sign": {"agree": 3, "disagree": 0}, "on_each_pair's_order": {"agree": 0, "disagree": 0, "too_close_to_tell": 3}, "mean_difference": 0.0467, "mean_absolute_difference_as_percent_of_the_mean_size": 30.4, "mean_absolute_difference_in_changes_between_members_as_percent_of_their_mean_size": null}, "ωB97M-V against r²SCAN+rVV10": {"on_each_member's_sign": {"agree": 3, "disagree": 0}, "on_each_pair's_order": {"agree": 0, "disagree": 0, "too_close_to_tell": 3}, "mean_difference": -0.00667, "mean_absolute_difference_as_percent_of_the_mean_size": 4.3, "mean_absolute_difference_in_changes_between_members_as_percent_of_their_mean_size": null}}}]}